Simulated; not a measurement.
{"property": "binding of a point defect to a dislocation", "host": "W", "host_structure": "bcc", "dislocation": "1/2⟨111⟩ edge dislocation", "burgers_vector": "1/2⟨111⟩, 2.73 Å long", "line": "⟨112⟩", "glide_plane": "{110}", "defect": "V in place of W", "series": ["Substitutes for W, and its vacancy, at the 1/2⟨111⟩ edge dislocation in W, by defect", "V in place of W at the dislocations of W, by dislocation", "Substitutional V at the 1/2⟨111⟩ edge dislocation in bcc elements, by host"], "definition": "The defect's energy in the perfect crystal less that at its best place found at the core, each over the same cell without it, so that a positive value means attraction. The defect is defined by the atoms added and removed, and may take any shape.", "cell": "A periodic cell of 609 atoms, 7.7 Å long along the line, has two straight dislocations of opposite sign. Each lies 24 Å from the nearest other, and the cell was strained to cancel its mean normal stresses across the line, which leaves shear stresses of up to 0.2 GPa. One dislocation takes the defect.", "method": "Plane-wave PAW DFT in our DFT code, at 0 K, with no vibrations or spin–orbit coupling. Every run has a cutoff of 330 eV (the middle of its fade, and below the program's default for many elements), with our DFT code's larger frozen core for W, and Gaussian smearing of 0.25 eV. PBEsol relaxed the structures, at its own lattice. The values in r²SCAN and RPBE are single points on those, scaled to each one's own volume. Each supercell's energy follows our DFT code's search for lower electronic states, magnetic ones included. The reference is a perfect supercell of 216 atoms with the same length along the line. Forces are under 0.02 eV/Å, with the atoms over 11 Å across the line from the defect held, on a 1×1×2 k-mesh that is shifted by a quarter step. Half-shifted meshes of 2×2×8 and 3×3×8 in the two cells, run from the same moments with no new search, change PBEsol's binding by +0.03 eV, which is added to each method's value. They also decide between places within 0.08 eV.", "search": "At the core the learned potential PET-OMat made 48 relaxations, from unlike sites and from random leaps. DFT relaxed 5 structures: the lowest of those and some sites picked for their strain or bonding. The perfect crystal was searched likewise, with 1 in DFT.", "known_errors": "This kind of calculation narrowly missed its check against measurements. r²SCAN gave 9 of 13 bindings within a factor of 1.5 (median error 18%), while H in Al, N in Fe, O in Ta and Ag in Al were 36 to 70% too weak. Differences between like cases had 13 of 16 signs right, but a median error of 53%, where 50% was allowed. That covers only the hosts Al, Fe, Ni, Cu, Ag, Ta and W. In a test with embedded-atom potentials, this cell bound a vacancy 6% more strongly in W and 2% more strongly in Fe than a cell over twice as wide. In 5 DFT repeats, a line at least half as long again changed the binding by 0.015 eV (3%) on average. In 11 random cases, a search twice as wide and from another seed changed none by over 0.03 eV (3%). On nine bindings in Al, Cu, Mo and W, eight of them in smaller cells, r²SCAN in VASP differed by 0.012 eV (2%) on average, and by at most 0.035 eV (9%). On 27 in Al, Nb and Ta it differed by 0.029 eV (4%) on average, and most for Fe, whose moments differed too: by 0.12 eV (14%) in Ta, and by 0.23 eV in Nb, where our DFT code found no binding. In 58 tests of r²SCAN, PBEsol and RPBE on small cells, these settings gave forces within 0.5% of those at 600 eV with the default cores.", "binding_energy_eV": {"PBEsol": 0.42, "r²SCAN": 0.46, "RPBE": 0.37}, "agreement": "All find attraction. They span 0.09 eV, or 22% of their mean size.", "by_place": {"about": "PBEsol's binding at each unlike place that it relaxed, on the relaxations' mesh, plus the finer meshes' change of the best place's binding. So the other rows can be 0.1 eV off.", "columns": ["x from the core's middle (Å)", "y", "the clean site's volume (% over the crystal's)", "nearest atoms", "binding (eV)"], "rows": [[-1.0, -0.7, -2.9, "9 W at 2.41–2.97 Å", 0.42], [1.5, -0.6, -2.6, "9 W at 2.41–2.99 Å", 0.41], [-0.2, -2.9, -5.0, "14 W at 2.57–3.13 Å", 0.27], [-4.7, -14.0, -0.1, "14 W at 2.70–3.15 Å", 0.01, "between the dislocations"], [0.4, 1.8, 16.7, "10 W at 2.62–3.27 Å", -0.2]]}, "structures_in_PBEsol": {"about": "Of the main states. Atoms are given in Å from the guest, with z along the line, and at the core y normal to {110}. The crystal's nearest neighbours are 2.73 Å apart. A Löwdin charge depends on its basis, and suits only a comparison of the two places.", "clean_core": {"atoms_unlike_the_crystal's_by_common_neighbour_analysis_in_7.73_ang_of_line": {"other": 12}}, "at_the_core": {"ang_from_the_core's_middle": 1.2, "side": "the extra half-plane's (compressed)", "clean_site's_Voronoi_volume_percent_over_the_crystal's": -2.9, "nearest_atoms": "9 W at 2.41–2.97 Å", "ang_off_its_site": 0.05, "host_atoms_that_moved_over_0.3_bonds": 0, "Lowdin_charge_e": 0.28, "moment_added_to_the_cell_muB": 0.0, "atoms": ["V 0.00 0.00 0.00", "W 2.40 0.08 0.11", "W -2.45 0.23 -0.02", "W 0.80 -2.19 -1.24", "W 0.06 2.35 1.27", "W -0.92 -2.15 1.31", "W -0.84 0.08 -2.59", "W 0.82 0.04 2.60", "W -0.94 2.41 -1.28", "W 1.62 0.05 -2.49", "W -1.67 0.14 2.54", "W -1.79 -2.12 -1.26", "W 1.67 -2.19 1.34", "W 2.52 2.43 -1.21", "W -2.91 2.53 1.30"]}, "in_the_perfect_crystal": {"nearest_atoms": "14 W at 2.71–3.15 Å", "ang_off_its_site": 0.0, "host_atoms_that_moved_over_0.3_bonds": 0, "Lowdin_charge_e": 0.33, "moment_added_to_the_cell_muB": 0.0, "atoms": ["V 0.00 0.00 0.00", "W 0.90 -2.21 -1.28", "W -2.71 0.00 0.00", "W 2.71 0.00 0.00", "W -0.90 2.21 1.28", "W -0.90 -2.21 1.28", "W 0.90 2.21 -1.28", "W 0.90 0.00 2.56", "W -0.90 0.00 -2.56", "W -1.81 -2.22 -1.28", "W 1.81 -2.22 1.28", "W 1.81 2.22 1.28", "W -1.81 2.22 -1.28", "W -1.81 0.00 2.57", "W 1.81 0.00 -2.57"]}}, "run_times": ["PBEsol relaxation of the host alone in the dipole's cell, with a search for lower electronic states, in our DFT code (609 atoms): 160 s on one H200.", "a search of a defect's sites and shapes, with the learned potential PET-OMat, 2 runs (216 to 609 atoms): 115 to 133 s each on 16 vCPUs (AMD EPYC).", "PBEsol relaxation of the defect in the dipole's cell, with a search for lower electronic states, in our DFT code, 5 runs (609 atoms): 137 to 147 s each on one H100.", "PBEsol single point of the host alone in the dipole's cell, on a finer mesh, in our DFT code (609 atoms): 91 s on one H200.", "PBEsol single point of the defect in the dipole's cell, on a finer mesh, in our DFT code, 2 runs (609 atoms): 91 to 92 s each on one H100.", "r²SCAN single point of the defect in the dipole's cell, with a search for lower electronic states, in our DFT code (609 atoms): 215 s on one H100.", "r²SCAN single point of the host alone in the dipole's cell, with a search for lower electronic states, in our DFT code (609 atoms): 192 s on one H200.", "RPBE single point of the defect in the dipole's cell, with a search for lower electronic states, in our DFT code (609 atoms): 119 s on one H100.", "RPBE single point of the host alone in the dipole's cell, with a search for lower electronic states, in our DFT code (609 atoms): 109 s on one H200.", "PBEsol relaxation of the host alone in the perfect supercell, with a search for lower electronic states, in our DFT code (216 atoms): 879 s on 8 vCPUs (AMD EPYC).", "PBEsol relaxation of the defect in the perfect supercell, with a search for lower electronic states, in our DFT code (216 atoms): 23 s on one H100.", "PBEsol single point of the host alone in the perfect supercell, on a finer mesh, in our DFT code (216 atoms): 26 s on one H200.", "PBEsol single point of the defect in the perfect supercell, on a finer mesh, in our DFT code (216 atoms): 25 s on one H100.", "r²SCAN single point of the defect in the perfect supercell, with a search for lower electronic states, in our DFT code (216 atoms): 31 s on one H100.", "r²SCAN single point of the host alone in the perfect supercell, with a search for lower electronic states, in our DFT code (216 atoms): 1,447 s on 8 vCPUs (AMD EPYC).", "RPBE single point of the defect in the perfect supercell, with a search for lower electronic states, in our DFT code (216 atoms): 20 s on one H100.", "RPBE single point of the host alone in the perfect supercell, with a search for lower electronic states, in our DFT code (216 atoms): 934 s on 8 vCPUs (AMD EPYC)."]}